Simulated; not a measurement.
{"series": "Guests in Mo₃Al, on the Al site", "what_changes": "the guest", "about": "These values are gathered from the members' own records, and the series may have further members that aren't given here. A pair of members is compared in the methods that have both. The methods disagree on it if two put it in opposite orders, each by more than any stated margin, and it's otherwise too close to tell if one is within that margin. Signs are counted likewise. A percentage is null where the mean size is within the margin. Agreement between methods doesn't show that they're right.", "quantities": [{"quantity": "the solution energy from the guest's element, with the replaced atom going to its own pure element, in eV", "methods_and_checks": ["Calculated in the DFT code at 0 K, at r²SCAN's structures, which began from a learned potential's search. The other methods are single points. These solution energies haven't been checked against measurements."], "members": [{"member": "Li", "r²SCAN": 2.17, "PBEsol": 2.03, "RPBE": 1.96, "optB86b-vdW": 1.97}, {"member": "Be", "r²SCAN": 0.92, "PBEsol": 0.84, "RPBE": 0.81, "optB86b-vdW": 0.84}, {"member": "Na", "r²SCAN": 4.67, "PBEsol": 4.61, "RPBE": 4.59, "optB86b-vdW": 4.43}, {"member": "Mg", "r²SCAN": 1.94, "PBEsol": 1.87, "RPBE": 1.83, "optB86b-vdW": 1.78}, {"member": "Si", "r²SCAN": -0.3, "PBEsol": -0.53, "RPBE": -0.3, "optB86b-vdW": -0.32}, {"member": "K", "r²SCAN": 8.68, "PBEsol": 8.25, "RPBE": 8.54, "optB86b-vdW": 8.02}, {"member": "Ca", "r²SCAN": 4.91, "PBEsol": 4.59, "RPBE": 4.73, "optB86b-vdW": 4.38}, {"member": "Sc", "r²SCAN": 1.86, "PBEsol": 1.71, "RPBE": 1.75, "optB86b-vdW": 1.6}, {"member": "Ti", "r²SCAN": 0.91, "PBEsol": 0.83, "RPBE": 0.83, "optB86b-vdW": 0.78}, {"member": "V", "r²SCAN": 1.22, "PBEsol": 1.16, "RPBE": 1.08, "optB86b-vdW": 1.12}, {"member": "Cr", "r²SCAN": 1.95, "PBEsol": 1.8, "RPBE": 1.69, "optB86b-vdW": 1.75}, {"member": "Mn", "r²SCAN": 1.27, "PBEsol": 1.46, "RPBE": 1.26, "optB86b-vdW": 1.37}, {"member": "Fe", "r²SCAN": 1.52, "PBEsol": 1.44, "RPBE": 1.35, "optB86b-vdW": 1.4}, {"member": "Co", "r²SCAN": 1.62, "PBEsol": 1.45, "RPBE": 1.42, "optB86b-vdW": 1.43}, {"member": "Ni", "r²SCAN": 1.31, "PBEsol": 1.09, "RPBE": 1.09, "optB86b-vdW": 1.07}, {"member": "Cu", "r²SCAN": 1.47, "PBEsol": 1.34, "RPBE": 1.36, "optB86b-vdW": 1.33}, {"member": "Zn", "r²SCAN": 0.97, "PBEsol": 0.89, "RPBE": 0.98, "optB86b-vdW": 0.9}, {"member": "Ga", "r²SCAN": 0.26, "PBEsol": 0.17, "RPBE": 0.32, "optB86b-vdW": 0.25}, {"member": "Ge", "r²SCAN": 0.31, "PBEsol": 0.08, "RPBE": 0.32, "optB86b-vdW": 0.22}, {"member": "Y", "r²SCAN": 3.94, "PBEsol": 3.65, "RPBE": 3.67, "optB86b-vdW": 3.5}, {"member": "Zr", "r²SCAN": 2.13, "PBEsol": 1.97, "RPBE": 1.91, "optB86b-vdW": 1.87}, {"member": "Nb", "r²SCAN": 1.75, "PBEsol": 1.67, "RPBE": 1.56, "optB86b-vdW": 1.6}, {"member": "Ru", "r²SCAN": 1.74, "PBEsol": 1.61, "RPBE": 1.53, "optB86b-vdW": 1.57}, {"member": "Pd", "r²SCAN": 1.46, "PBEsol": 1.23, "RPBE": 1.31, "optB86b-vdW": 1.25}, {"member": "Ag", "r²SCAN": 2.63, "PBEsol": 2.32, "RPBE": 2.48, "optB86b-vdW": 2.35}, {"member": "Cd", "r²SCAN": 2.39, "PBEsol": 2.19, "RPBE": 2.4, "optB86b-vdW": 2.21}, {"member": "In", "r²SCAN": 1.67, "PBEsol": 1.6, "RPBE": 1.82, "optB86b-vdW": 1.66}, {"member": "Sn", "r²SCAN": 1.17, "PBEsol": 1.08, "RPBE": 1.23, "optB86b-vdW": 1.17}, {"member": "Sb", "r²SCAN": 1.24, "PBEsol": 1.05, "RPBE": 1.27, "optB86b-vdW": 1.21}, {"member": "La", "r²SCAN": 5.68, "PBEsol": 5.18, "RPBE": 5.29, "optB86b-vdW": 5.14}, {"member": "Ta", "r²SCAN": 1.45, "PBEsol": 1.38, "RPBE": 1.29, "optB86b-vdW": 1.32}, {"member": "W", "r²SCAN": 1.89, "PBEsol": 1.74, "RPBE": 1.65, "optB86b-vdW": 1.68}, {"member": "Re", "r²SCAN": 1.66, "PBEsol": 1.58, "RPBE": 1.48, "optB86b-vdW": 1.53}, {"member": "Os", "r²SCAN": 1.65, "PBEsol": 1.56, "RPBE": 1.46, "optB86b-vdW": 1.5}, {"member": "Pt", "r²SCAN": 0.71, "PBEsol": 0.59, "RPBE": 0.61, "optB86b-vdW": 0.6}, {"member": "Au", "r²SCAN": 1.74, "PBEsol": 1.5, "RPBE": 1.63, "optB86b-vdW": 1.55}, {"member": "Bi", "r²SCAN": 2.99, "PBEsol": 2.71, "RPBE": 2.95, "optB86b-vdW": 2.82}], "agreement": {"margin": 0.05, "all methods": {"on_each_member's_sign": {"agree": 37, "disagree": 0}, "on_each_pair's_order": {"agree": 607, "disagree": 20, "too_close_to_tell": 39}}, "PBEsol against r²SCAN": {"on_each_member's_sign": {"agree": 37, "disagree": 0}, "on_each_pair's_order": {"agree": 621, "disagree": 7, "too_close_to_tell": 38}, "mean_difference": -0.158, "mean_absolute_difference_as_percent_of_the_mean_size": 8.2, "mean_absolute_difference_in_changes_between_members_as_percent_of_their_mean_size": 8.0}, "RPBE against r²SCAN": {"on_each_member's_sign": {"agree": 37, "disagree": 0}, "on_each_pair's_order": {"agree": 620, "disagree": 9, "too_close_to_tell": 37}, "mean_difference": -0.119, "mean_absolute_difference_as_percent_of_the_mean_size": 6.6, "mean_absolute_difference_in_changes_between_members_as_percent_of_their_mean_size": 8.0}, "optB86b-vdW against r²SCAN": {"on_each_member's_sign": {"agree": 37, "disagree": 0}, "on_each_pair's_order": {"agree": 619, "disagree": 7, "too_close_to_tell": 40}, "mean_difference": -0.181, "mean_absolute_difference_as_percent_of_the_mean_size": 9.1, "mean_absolute_difference_in_changes_between_members_as_percent_of_their_mean_size": 10.2}}}]}